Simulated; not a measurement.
{"material": "C2/c Ba₂ZnO₃(001) on I-42d AgAlS₂(101)", "family": "junctions of semiconductors and insulators", "design": {"substrate": "AgAlS2", "film": "Ba2ZnO3", "fit": 1}, "method": "One abrupt interface between two stoichiometric slabs in vacuum, at 0 K, with the film strained to the substrate. Indices are on the axes of each space group's standard setting. Each crystal was relaxed beforehand in r²SCAN+rVV10 in VASP. The learned potential PET-MAD ranked its faces and endings, and with D3 chose the arrangement, and but for magnetic metals and some other magnets set the film's thinning and inner displacements and each slab's far face, which DFT holds as they are. r²SCAN+rVV10 in our DFT code (PAW, 480 eV, dipole correction) relaxed up to 6 Å on each side of the interface, and the same atoms of each slab alone, for up to three pairs of endings. The values are those of the pair with the highest work of separation less the cost of its two cuts, which is the potential's less what the bare slabs gain in DFT. Band edges are those of the unstrained bulk crystals in HSE06, plus any spin–orbit shift from r²SCAN in VASP, lined up by the atoms' potentials in each slab's middle, and followed to the interface along any field there.", "check_against_measurements": {"summary": "The valence offsets were compared with published measurements on 103 pairs, whatever face was measured, and the conduction offsets on 40, many of them derived from measured gaps. They were 0.91 and 0.93 eV off (root mean square). Half of the valence offsets were within 0.38 eV, but 19 missed by over 1 eV, and the worst by 3.9 eV. Sorted afterwards, those with a face that is said to be made neutral by a partly filled plane, or with a warning of a field, did no better than predicting no change, and those with a gap of over 6 eV were about 1.2 eV off. The work and the dipole are unchecked. About a fifth of the library was added after this comparison: most of its magnets, ordered alloys and semimetals, every crystal of over 24 atoms, and those with Pr, Nd or a noble gas.", "properties": {"valence offset": {"bar": "missed, with a mean error in a change of 0.92 eV, against a bar of 0.35 and 1.76 for predicting no change", "least_change_taken_as_resolved": "0.95 eV"}, "conduction offset": {"bar": "missed, with a mean error in a change of 0.70 eV, against a bar of 0.35 and 1.42 for predicting no change", "least_change_taken_as_resolved": "0.95 eV"}}}, "known_limit": "Our DFT code often warns that a k-mesh, which is shifted off Γ, lacks the crystal's symmetry. For 107 bulk crystals with that warning, the HSE06 gaps were within 0.1 eV of VASP's. Its effect on the slabs is untested.", "warnings": ["Nothing tests how far the two crystals would react in time, or whether this interface could be grown. Other faces, endings or oxygen contents can give very different values."], "substrate": {"formula": "AgAlS2", "space_group": "I-42d", "lattice_lengths_A": [5.707, 5.707, 10.278], "face": "(101)", "cells_in_the_ending": 1, "outer_planes_before_relaxing": "S, Al at 0.4 Å, S at 1.0 Å, Al at 1.7 Å", "on_the_relaxed_bare_face": "each element's outermost atom lies at a depth of 0.0 Å for S, 1.0 Å for Al and 2.8 Å for Ag", "hse06_gap_eV": 3.19, "r2scan_rvv10_gap_without_spin_orbit_coupling_eV": 2.51, "spin_orbit_coupling_included": true, "bare_ionisation_energy_eV": 6.98, "bare_electron_affinity_eV": 3.78}, "film": {"formula": "Ba2ZnO3", "space_group": "C2/c", "lattice_lengths_A": [5.803, 11.328, 12.557], "face": "(001)", "cells_in_the_ending": 1, "outer_planes_before_relaxing": "O, Ba at 0.5 Å, BaO at 1.4 Å, Zn at 1.6 Å", "on_the_relaxed_bare_face": "each element's outermost atom lies at a depth of 0.0 Å for O, 0.3 Å for Ba and 1.3 Å for Zn", "note": "The lattice lengths are the unstrained crystal's, and the bare levels the strained film's.", "hse06_gap_eV": 4.47, "r2scan_rvv10_gap_without_spin_orbit_coupling_eV": 3.44, "spin_orbit_coupling_included": true, "bare_ionisation_energy_eV": 5.19, "bare_electron_affinity_eV": 0.72}, "fit": "1 cell of Ba₂ZnO₃(001) on 1 of AgAlS₂(101), with [100] along [010], in 33.5 Å² and 68 atoms; the film is strained by +3.8% and −1.6% in the plane and −0.7% along its normal", "values": {"valence_offset_eV": -0.9, "conduction_offset_eV": 0.38, "work_of_separation_J_per_m2": 2.13, "shortest_distance_across_A": 1.73, "interface_dipole_eV": -2.68, "alignment": "straddling (type I), with the lower conduction edge in AgAlS₂ and the higher valence edge in AgAlS₂"}, "standard_errors": {}, "definitions": {"valence_offset_eV": "The film's valence edge less the substrate's.", "conduction_offset_eV": "The film's conduction edge less the substrate's.", "work_of_separation_J_per_m2": "The energy to part the interface into two relaxed slabs, with the film still strained.", "shortest_distance_across_A": "The shortest distance between an atom of the substrate and one of the film.", "interface_dipole_eV": "How far joining raises the film's levels against the substrate's, from where a common vacuum level puts them."}, "search": ["the learned potential PET-MAD, with D3's dispersion, relaxed 64 placings of 2 pairs of endings, and has a work of separation of 2.13 J/m² for this one", "AgAlS₂ ends, before relaxing and in one cell of its face, in S, Al at 0.4 Å, S at 1.0 Å, Al at 1.7 Å", "Ba₂ZnO₃ ends, before relaxing and in one cell of its face, in O, Ba at 0.5 Å, BaO at 1.4 Å, Zn at 1.6 Å"], "other_endings": ["in the same DFT with AgAlS₂ ending in Ag, S at 0.6 Å, Ag at 1.2 Å, S at 2.1 Å, which ranks 0.97 J/m² behind: valence offset −0.57 eV, conduction offset +0.71 eV, dipole −2.01 eV and work of separation 1.17 J/m², with a bare ionisation energy of 6.63 eV for AgAlS₂ and O–Ag nearest across (its joined cell's furthest atom, of Ag, moved 1.42 Å; less sure, for a rearranged joined cell)"], "bonding": "shortest distance across 1.73 Å (O–Al, the film's atom first); contacts within 1.17 times their covalent radii and 0.7 Å of both atoms' shortest: O–Al 3.0 per nm² at 1.73 Å, Ba–S 8.9 per nm² at 3.19–3.31 Å", "structure": {"cell_A": [[5.708, 0.0, 0.0], [2.854, 5.878, 0.0], [0.0, 0.0, 51.2]], "symbols": "Ag S Ag S Al S Al S Ag S Ag S Al S Al S Ag S Ag S Al S Al S Ag S Ag S Al S Al S O Ba O Ba Zn O O Zn Ba O Ba O O Ba O Ba Zn O O Zn Ba O Ba O O Ba O Ba Zn O O Zn Ba O Ba O", "substrate_atoms": 32, "positions_from_the_learned_potential_A": [[5.91, 1.15, 7.31], [2.0, 2.58, 6.83], [6.01, 3.89, 8.09], [4.16, 0.29, 8.64], [2.78, 2.11, 8.85], [4.01, 3.88, 9.58], [2.86, 5.72, 10.23], [1.43, 1.53, 10.62], [5.69, 3.45, 11.45], [7.39, 5.26, 12.09], [2.85, 1.2, 12.71], [4.28, 3.14, 13.55], [2.85, 4.83, 13.96], [1.18, 0.77, 14.58], [5.71, 2.58, 15.21], [7.13, 4.28, 15.61], [2.85, 0.34, 16.45], [4.53, 2.15, 17.08], [2.85, 3.97, 17.7], [1.43, 0.03, 18.54], [5.71, 1.72, 18.95], [6.88, 3.54, 19.57], [5.71, 5.35, 20.2], [4.27, 1.18, 20.6], [2.82, 3.1, 21.48], [4.52, 4.92, 22.06], [5.7, 0.85, 22.67], [1.38, 2.8, 23.57], [5.7, 4.54, 23.94], [4.05, 0.46, 24.56], [2.85, 2.3, 25.19], [4.27, 4.04, 25.57], [6.1, 1.55, 44.37], [3.61, 1.47, 44.04], [6.72, 4.91, 43.25], [3.58, 5.3, 43.07], [6.42, 2.94, 43.07], [4.77, 2.93, 41.96], [1.97, 1.79, 41.91], [3.19, 2.92, 40.84], [6.06, 5.29, 40.65], [2.97, 4.89, 40.45], [6.07, 1.69, 39.75], [3.34, 1.79, 39.2], [5.94, 4.05, 38.37], [3.22, 4.13, 37.85], [0.63, 0.93, 37.13], [3.22, 0.52, 36.9], [6.08, 2.88, 36.76], [4.46, 2.83, 35.68], [7.31, 4.03, 35.68], [2.83, 2.89, 34.6], [5.7, 0.52, 34.45], [2.57, 0.93, 34.22], [5.7, 4.13, 33.5], [2.97, 4.05, 32.98], [5.57, 1.79, 32.15], [2.87, 1.69, 31.63], [5.89, 4.87, 30.92], [2.88, 5.34, 30.75], [5.74, 2.91, 30.49], [4.23, 2.88, 29.24], [1.33, 1.8, 29.47], [2.49, 3.07, 28.38], [5.4, 5.32, 28.28], [7.88, 4.98, 28.3], [5.47, 1.44, 27.27], [2.31, 1.89, 26.78]], "relaxed_positions_A": [[5.91, 1.15, 7.31], [2.0, 2.58, 6.83], [6.01, 3.89, 8.09], [4.16, 0.29, 8.64], [2.78, 2.11, 8.85], [4.01, 3.88, 9.58], [2.86, 5.72, 10.23], [1.43, 1.53, 10.62], [5.69, 3.45, 11.45], [7.39, 5.26, 12.09], [2.85, 1.2, 12.71], [4.28, 3.14, 13.55], [2.85, 4.83, 13.96], [1.18, 0.77, 14.58], [5.71, 2.58, 15.21], [7.13, 4.28, 15.61], [2.85, 0.34, 16.45], [4.53, 2.15, 17.08], [2.85, 3.97, 17.7], [1.43, 0.03, 18.54], [5.71, 1.72, 18.95], [6.88, 3.54, 19.57], [5.71, 5.35, 20.2], [4.27, 1.18, 20.6], [2.82, 3.1, 21.48], [4.53, 4.91, 22.06], [5.69, 0.83, 22.68], [1.38, 2.79, 23.57], [5.7, 4.54, 23.94], [4.04, 0.44, 24.58], [2.84, 2.29, 25.19], [4.26, 4.03, 25.58], [6.11, 1.54, 44.36], [3.62, 1.45, 44.04], [6.73, 4.9, 43.24], [3.58, 5.29, 43.06], [6.42, 2.93, 43.07], [4.78, 2.92, 41.96], [1.98, 1.78, 41.91], [3.2, 2.91, 40.83], [6.07, 5.28, 40.64], [2.98, 4.88, 40.45], [6.07, 1.68, 39.74], [3.35, 1.78, 39.2], [5.95, 4.03, 38.37], [3.22, 4.12, 37.85], [0.64, 0.91, 37.13], [3.22, 0.51, 36.9], [6.09, 2.87, 36.75], [4.46, 2.82, 35.67], [7.32, 4.02, 35.67], [2.84, 2.87, 34.59], [5.7, 0.51, 34.45], [2.58, 0.91, 34.22], [5.7, 4.12, 33.5], [2.98, 4.03, 32.98], [5.58, 1.78, 32.15], [2.88, 1.69, 31.62], [5.9, 4.88, 30.93], [2.89, 5.34, 30.75], [5.74, 2.92, 30.49], [4.23, 2.88, 29.25], [1.34, 1.81, 29.48], [2.49, 3.07, 28.37], [5.4, 5.32, 28.27], [7.88, 4.99, 28.32], [5.47, 1.45, 27.26], [2.32, 1.88, 26.79]], "largest_force_eV_per_A": 0.062}, "run_times": ["structure search with the learned potential PET-MAD and D3 (68 atoms): 191 s on 16 vCPUs (AMD EPYC).", "r²SCAN+rVV10 potentials and edges of a bulk crystal in our DFT code, 2 runs (8 to 24 atoms): 5 to 14 s each on 16 vCPUs (AMD EPYC).", "HSE06 band edges of a bulk crystal in our DFT code (8 atoms): 9 s on 16 vCPUs (AMD EPYC).", "HSE06 band edges of a bulk crystal in our DFT code (24 atoms): 9 s on 60 vCPUs (AMD EPYC).", "r²SCAN+rVV10 relaxation of a slab in our DFT code, 5 runs (32 to 68 atoms): 32 to 161 s each on 16 vCPUs (AMD EPYC).", "r²SCAN+rVV10 single point of a slab in our DFT code, 5 runs (32 to 68 atoms): 16 to 82 s each on 16 vCPUs (AMD EPYC, Intel Xeon)."]}